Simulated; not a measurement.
{"material": "Pmc2₁ AlInN₂(100) [wurtzite (11-20)] on Fm-3m K₂Te(110)", "family": "junctions of semiconductors and insulators", "design": {"substrate": "K2Te", "film": "AlInN2", "fit": 1}, "method": "One abrupt interface between two stoichiometric slabs in vacuum, at 0 K, with the film strained to the substrate. Indices are on the axes of each space group's standard setting. Each crystal was relaxed beforehand in r²SCAN+rVV10 in VASP. The learned potential PET-MAD ranked its faces and endings, and with D3 chose the arrangement, and but for magnetic metals and some other magnets set the film's thinning and inner displacements and each slab's far face, which DFT holds as they are. r²SCAN+rVV10 in our DFT code (PAW, 480 eV, dipole correction) relaxed up to 6 Å on each side of the interface, and the same atoms of each slab alone, for up to three pairs of endings. The values are those of the pair with the highest work of separation less the cost of its two cuts, which is the potential's less what the bare slabs gain in DFT. Band edges are those of the unstrained bulk crystals in HSE06, plus any spin–orbit shift from r²SCAN in VASP, lined up by the atoms' potentials in each slab's middle, and followed to the interface along any field there.", "check_against_measurements": {"summary": "The valence offsets were compared with published measurements on 103 pairs, whatever face was measured, and the conduction offsets on 40, many of them derived from measured gaps. They were 0.91 and 0.93 eV off (root mean square). Half of the valence offsets were within 0.38 eV, but 19 missed by over 1 eV, and the worst by 3.9 eV. Sorted afterwards, those with a face that is said to be made neutral by a partly filled plane, or with a warning of a field, did no better than predicting no change, and those with a gap of over 6 eV were about 1.2 eV off. The work and the dipole are unchecked. About a fifth of the library was added after this comparison: most of its magnets, ordered alloys and semimetals, every crystal of over 24 atoms, and those with Pr, Nd or a noble gas.", "properties": {"valence offset": {"bar": "missed, with a mean error in a change of 0.92 eV, against a bar of 0.35 and 1.76 for predicting no change", "least_change_taken_as_resolved": "0.95 eV"}, "conduction offset": {"bar": "missed, with a mean error in a change of 0.70 eV, against a bar of 0.35 and 1.42 for predicting no change", "least_change_taken_as_resolved": "0.95 eV"}}}, "known_limit": "Our DFT code often warns that a k-mesh, which is shifted off Γ, lacks the crystal's symmetry. For 107 bulk crystals with that warning, the HSE06 gaps were within 0.1 eV of VASP's. Its effect on the slabs is untested.", "warnings": ["Under this face, AlInN₂'s ordered cell has planes with unlike shares of In and Al, where a random alloy's are alike. So its bare levels and the values belong to this ordering and ending, and needn't be the alloy's.", "AlInN₂ is a small ordered cell, which stands for a crystal whose mixed atoms are usually disordered. Its gap and band edges may differ from a random one's by a few tenths of an eV.", "Nothing tests how far the two crystals would react in time, or whether this interface could be grown. Other faces, endings or oxygen contents can give very different values."], "caution": "Some of these results are doubtful; see the notes after them.", "substrate": {"formula": "K2Te", "space_group": "Fm-3m", "lattice_lengths_A": [8.131, 8.131, 8.131], "face": "(110)", "cells_in_the_ending": 1, "outer_planes_before_relaxing": "K₂Te, K₂Te at 2.9 Å", "on_the_relaxed_bare_face": "each element's outermost atom lies at a depth of 0.0 Å for K and 0.1 Å for Te", "hse06_gap_eV": 2.78, "r2scan_rvv10_gap_without_spin_orbit_coupling_eV": 2.53, "spin_orbit_coupling_included": true, "bare_ionisation_energy_eV": 4.56, "bare_electron_affinity_eV": 1.78}, "film": {"formula": "AlInN2", "space_group": "Pmc2_1", "lattice_lengths_A": [3.288, 5.762, 5.368], "face": "(100)", "cells_in_the_ending": 1, "outer_planes_before_relaxing": "In₂N₂, Al₂N₂ at 1.6 Å", "on_the_relaxed_bare_face": "each element's outermost atom lies at a depth of 0.0 Å for N, 0.0 Å for In and 1.5 Å for Al", "note": "The lattice lengths are the unstrained crystal's, and the bare levels the strained film's.", "hse06_gap_eV": 2.51, "r2scan_rvv10_gap_without_spin_orbit_coupling_eV": 1.75, "spin_orbit_coupling_included": true, "bare_ionisation_energy_eV": 5.75, "bare_electron_affinity_eV": 3.24}, "fit": "3 cells of AlInN₂(100) on 2 of K₂Te(110), with [010] along [1-10], in 93.5 Å² and 186 atoms; the film is strained by +1.0% and −0.2% in the plane and −0.1% along its normal", "values": {"valence_offset_eV": -0.43, "conduction_offset_eV": -0.7, "work_of_separation_J_per_m2": 0.65, "shortest_distance_across_A": 2.83, "interface_dipole_eV": 0.76, "alignment": "staggered (type II), with the lower conduction edge in AlInN₂ and the higher valence edge in K₂Te"}, "standard_errors": {}, "definitions": {"valence_offset_eV": "The film's valence edge less the substrate's.", "conduction_offset_eV": "The film's conduction edge less the substrate's.", "work_of_separation_J_per_m2": "The energy to part the interface into two relaxed slabs, with the film still strained.", "shortest_distance_across_A": "The shortest distance between an atom of the substrate and one of the film.", "interface_dipole_eV": "How far joining raises the film's levels against the substrate's, from where a common vacuum level puts them."}, "search": ["the learned potential PET-MAD, with D3's dispersion, relaxed 32 placings of 2 pairs of endings, and has a work of separation of 0.64 J/m² for this one", "K₂Te ends, before relaxing and in one cell of its face, in K₂Te, K₂Te at 2.9 Å", "AlInN₂ ends, before relaxing and in one cell of its face, in In₂N₂, Al₂N₂ at 1.6 Å", "AlInN₂'s indices are on its ordered cell's axes, and its (100) is the (11-20) face of its parent wurtzite"], "other_endings": ["in the same DFT with AlInN₂ ending in Al₂N₂, In₂N₂ at 1.6 Å, which ranks 0.07 J/m² behind: valence offset −0.54 eV, conduction offset −0.80 eV, dipole +1.70 eV and work of separation 0.59 J/m², with a bare ionisation energy of 6.80 eV for AlInN₂ and N–K nearest across (its joined cell's furthest atom, of Al, moved 0.52 Å)"], "bonding": "shortest distance across 2.83 Å (N–K, the film's atom first); contacts within 1.17 times their covalent radii and 0.7 Å of both atoms' shortest: N–K 4.3 per nm² at 2.83–2.86 Å, In–Te 2.1 per nm² at 2.84 Å, In–K 4.3 per nm² at 3.31–3.48 Å", "structure": {"cell_A": [[5.75, 0.0, 0.0], [0.0, 16.262, 0.0], [0.0, 0.0, 51.2]], "symbols": "K K Te K K Te K K Te K K Te K K Te K K Te K K Te K K Te K K Te K K Te K K Te K K Te K K Te K K Te Al Al N N In In N N Al Al N N In In N N Al Al N N In In N N Al Al N N In In N N Al Al N N In In N N Al Al N N In In N N Al Al N N In In N N Al Al N N In In N N Al Al N N In In N N Al Al N N In In N N Al Al N N In In N N Al Al N N In In N N Al Al N N In In N N Al Al N N In In N N Al Al N N In In N N Al Al N N In In N N Al Al N N In In N N Al Al N N In In N N", "substrate_atoms": 42, "positions_from_the_learned_potential_A": [[2.87, 1.87, 6.85], [2.87, 6.26, 6.84], [5.74, 16.26, 6.91], [5.75, 6.09, 9.68], [5.75, 2.04, 9.68], [2.87, 4.07, 9.58], [2.87, 2.03, 12.51], [2.87, 6.1, 12.51], [0.0, 0.0, 12.51], [0.0, 6.1, 15.38], [0.0, 2.03, 15.38], [2.87, 4.07, 15.38], [2.87, 2.03, 18.26], [2.87, 6.1, 18.26], [0.0, 0.0, 18.26], [5.55, 6.14, 21.14], [5.41, 2.19, 20.95], [2.58, 4.08, 21.12], [1.84, 1.69, 23.9], [2.93, 5.39, 24.31], [4.64, 0.05, 23.49], [2.87, 10.0, 6.85], [2.87, 14.39, 6.84], [5.74, 8.13, 6.91], [5.75, 14.22, 9.68], [5.75, 10.18, 9.68], [2.87, 12.2, 9.58], [2.87, 10.16, 12.51], [2.87, 14.23, 12.51], [0.0, 8.13, 12.51], [0.0, 14.23, 15.38], [0.0, 10.16, 15.38], [2.87, 12.2, 15.38], [2.87, 10.16, 18.26], [2.87, 14.23, 18.26], [0.0, 8.13, 18.26], [0.21, 14.26, 21.14], [0.35, 10.32, 20.95], [3.18, 12.21, 21.12], [3.94, 9.81, 23.91], [2.86, 13.5, 24.31], [1.13, 8.18, 23.49], [3.6, 3.99, 44.05], [2.19, 1.28, 44.05], [3.68, 5.75, 44.36], [2.12, 3.04, 44.35], [4.8, 1.19, 42.78], [1.0, 3.9, 42.78], [4.69, 3.37, 42.66], [1.11, 6.08, 42.66], [3.81, 3.93, 41.02], [1.99, 1.23, 41.03], [3.69, 5.83, 41.07], [2.1, 3.12, 41.07], [4.77, 1.2, 39.42], [1.03, 3.95, 39.42], [4.69, 3.39, 39.42], [1.12, 6.13, 39.42], [3.82, 3.92, 37.78], [1.98, 1.24, 37.78], [3.67, 5.81, 37.78], [2.11, 3.13, 37.78], [4.77, 1.2, 36.13], [1.03, 3.95, 36.13], [4.69, 3.39, 36.13], [1.12, 6.13, 36.13], [3.82, 3.92, 34.49], [1.98, 1.24, 34.49], [3.67, 5.81, 34.49], [2.11, 3.13, 34.49], [4.77, 1.2, 32.85], [1.03, 3.95, 32.85], [4.69, 3.39, 32.85], [1.12, 6.13, 32.85], [3.82, 3.92, 31.21], [1.98, 1.24, 31.21], [3.67, 5.81, 31.21], [2.11, 3.13, 31.21], [4.75, 1.19, 29.51], [1.0, 3.94, 29.62], [4.65, 3.4, 29.55], [1.13, 6.12, 29.58], [3.76, 3.92, 27.89], [1.95, 1.21, 27.96], [3.74, 5.83, 27.86], [2.08, 3.1, 27.95], [4.67, 1.21, 26.09], [0.71, 3.91, 26.56], [4.51, 3.33, 26.26], [1.13, 5.93, 26.42], [3.6, 9.41, 44.05], [2.19, 6.7, 44.05], [3.68, 11.17, 44.36], [2.12, 8.46, 44.35], [4.8, 6.61, 42.78], [1.0, 9.32, 42.78], [4.69, 8.79, 42.66], [1.11, 11.5, 42.66], [3.81, 9.35, 41.02], [1.99, 6.65, 41.03], [3.69, 11.25, 41.07], [2.1, 8.54, 41.07], [4.77, 6.62, 39.42], [1.03, 9.37, 39.42], [4.69, 8.81, 39.42], [1.12, 11.56, 39.42], [3.82, 9.34, 37.78], [1.98, 6.66, 37.78], [3.67, 11.23, 37.78], [2.11, 8.55, 37.78], [4.77, 6.62, 36.13], [1.03, 9.37, 36.13], [4.69, 8.81, 36.13], [1.12, 11.56, 36.13], [3.82, 9.34, 34.49], [1.98, 6.66, 34.49], [3.67, 11.23, 34.49], [2.11, 8.55, 34.49], [4.77, 6.62, 32.85], [1.03, 9.37, 32.85], [4.69, 8.81, 32.85], [1.12, 11.56, 32.85], [3.82, 9.34, 31.21], [1.98, 6.66, 31.21], [3.67, 11.23, 31.21], [2.11, 8.55, 31.21], [4.78, 6.62, 29.59], [1.04, 9.33, 29.51], [4.69, 8.81, 29.6], [1.14, 11.54, 29.55], [3.84, 9.34, 27.95], [2.02, 6.61, 27.92], [3.71, 11.23, 27.95], [2.13, 8.51, 27.84], [5.02, 6.86, 26.46], [1.12, 9.35, 26.09], [4.78, 8.9, 26.42], [1.29, 11.46, 26.26], [3.6, 14.84, 44.05], [2.19, 12.13, 44.05], [3.68, 0.33, 44.36], [2.12, 13.88, 44.35], [4.8, 12.03, 42.78], [1.0, 14.74, 42.78], [4.69, 14.21, 42.66], [1.11, 0.66, 42.66], [3.81, 14.77, 41.02], [1.99, 12.07, 41.03], [3.69, 0.41, 41.07], [2.1, 13.96, 41.07], [4.77, 12.04, 39.42], [1.03, 14.79, 39.42], [4.69, 14.23, 39.42], [1.12, 0.71, 39.42], [3.82, 14.76, 37.78], [1.98, 12.08, 37.78], [3.67, 0.39, 37.78], [2.11, 13.97, 37.78], [4.77, 12.04, 36.13], [1.03, 14.79, 36.13], [4.69, 14.23, 36.13], [1.12, 0.71, 36.13], [3.82, 14.76, 34.49], [1.98, 12.08, 34.49], [3.67, 0.39, 34.49], [2.11, 13.97, 34.49], [4.77, 12.04, 32.85], [1.03, 14.79, 32.85], [4.69, 14.23, 32.85], [1.12, 0.71, 32.85], [3.82, 14.76, 31.21], [1.98, 12.08, 31.21], [3.67, 0.39, 31.21], [2.11, 13.97, 31.21], [4.79, 12.06, 29.63], [1.01, 14.77, 29.58], [4.66, 14.25, 29.58], [1.1, 0.69, 29.6], [3.77, 14.74, 27.92], [2.03, 12.05, 27.89], [3.65, 0.38, 27.84], [2.05, 13.96, 27.85], [5.08, 12.04, 26.57], [0.77, 14.99, 26.45], [4.67, 14.06, 26.42], [1.01, 0.77, 26.42]], "relaxed_positions_A": [[2.87, 1.87, 6.85], [2.87, 6.26, 6.84], [5.74, 16.26, 6.91], [5.75, 6.09, 9.68], [5.75, 2.04, 9.68], [2.87, 4.07, 9.58], [2.87, 2.03, 12.51], [2.87, 6.1, 12.51], [0.0, 0.0, 12.51], [0.0, 6.1, 15.38], [0.0, 2.03, 15.38], [2.87, 4.07, 15.38], [2.87, 2.03, 18.26], [2.87, 6.1, 18.26], [0.0, 0.0, 18.26], [5.55, 6.14, 21.13], [5.42, 2.18, 20.93], [2.58, 4.07, 21.14], [1.83, 1.71, 23.9], [2.94, 5.4, 24.31], [4.63, 0.05, 23.51], [2.87, 10.0, 6.85], [2.87, 14.39, 6.84], [5.74, 8.13, 6.91], [5.75, 14.22, 9.68], [5.75, 10.18, 9.68], [2.87, 12.2, 9.58], [2.87, 10.16, 12.51], [2.87, 14.23, 12.51], [0.0, 8.13, 12.51], [0.0, 14.23, 15.38], [0.0, 10.16, 15.38], [2.87, 12.2, 15.38], [2.87, 10.16, 18.26], [2.87, 14.23, 18.26], [0.0, 8.13, 18.26], [0.2, 14.27, 21.13], [0.34, 10.31, 20.92], [3.17, 12.2, 21.14], [3.94, 9.84, 23.9], [2.85, 13.51, 24.32], [1.14, 8.19, 23.5], [3.61, 4.0, 44.07], [2.19, 1.29, 44.06], [3.68, 5.75, 44.37], [2.12, 3.04, 44.37], [4.8, 1.19, 42.8], [1.0, 3.91, 42.8], [4.69, 3.38, 42.68], [1.11, 6.09, 42.68], [3.81, 3.94, 41.04], [1.99, 1.24, 41.05], [3.69, 5.84, 41.09], [2.1, 3.13, 41.09], [4.77, 1.21, 39.44], [1.03, 3.95, 39.44], [4.69, 3.4, 39.44], [1.12, 6.14, 39.44], [3.82, 3.93, 37.79], [1.98, 1.25, 37.79], [3.67, 5.82, 37.79], [2.11, 3.14, 37.79], [4.77, 1.21, 36.15], [1.03, 3.95, 36.15], [4.69, 3.4, 36.15], [1.12, 6.14, 36.15], [3.82, 3.93, 34.51], [1.98, 1.25, 34.51], [3.67, 5.82, 34.51], [2.11, 3.14, 34.51], [4.77, 1.21, 32.87], [1.03, 3.95, 32.87], [4.69, 3.4, 32.87], [1.12, 6.14, 32.87], [3.82, 3.93, 31.22], [1.98, 1.25, 31.22], [3.67, 5.82, 31.22], [2.11, 3.14, 31.23], [4.75, 1.2, 29.52], [1.01, 3.95, 29.62], [4.66, 3.41, 29.57], [1.13, 6.13, 29.61], [3.77, 3.92, 27.91], [1.96, 1.21, 27.97], [3.73, 5.83, 27.87], [2.09, 3.1, 27.96], [4.66, 1.21, 26.1], [0.73, 3.9, 26.56], [4.52, 3.33, 26.28], [1.11, 5.93, 26.45], [3.61, 9.42, 44.07], [2.19, 6.71, 44.06], [3.68, 11.18, 44.37], [2.12, 8.47, 44.37], [4.8, 6.61, 42.8], [1.0, 9.33, 42.8], [4.69, 8.8, 42.68], [1.11, 11.51, 42.68], [3.81, 9.36, 41.04], [1.99, 6.66, 41.05], [3.69, 11.26, 41.09], [2.1, 8.55, 41.09], [4.77, 6.63, 39.44], [1.03, 9.38, 39.44], [4.69, 8.82, 39.44], [1.12, 11.56, 39.44], [3.82, 9.35, 37.79], [1.98, 6.67, 37.79], [3.67, 11.24, 37.79], [2.11, 8.56, 37.79], [4.77, 6.63, 36.15], [1.03, 9.38, 36.15], [4.69, 8.82, 36.15], [1.12, 11.56, 36.15], [3.82, 9.35, 34.51], [1.98, 6.67, 34.51], [3.67, 11.24, 34.51], [2.11, 8.56, 34.51], [4.77, 6.63, 32.87], [1.03, 9.38, 32.87], [4.69, 8.82, 32.87], [1.12, 11.56, 32.87], [3.82, 9.35, 31.22], [1.98, 6.67, 31.22], [3.67, 11.24, 31.22], [2.11, 8.56, 31.23], [4.77, 6.63, 29.59], [1.04, 9.34, 29.51], [4.69, 8.82, 29.62], [1.14, 11.55, 29.57], [3.83, 9.34, 27.96], [2.02, 6.61, 27.93], [3.7, 11.23, 27.96], [2.13, 8.51, 27.85], [5.01, 6.85, 26.45], [1.12, 9.34, 26.1], [4.78, 8.9, 26.44], [1.28, 11.46, 26.28], [3.61, 14.84, 44.07], [2.19, 12.13, 44.06], [3.68, 0.33, 44.37], [2.12, 13.89, 44.37], [4.8, 12.04, 42.8], [1.0, 14.75, 42.8], [4.69, 14.22, 42.68], [1.11, 0.67, 42.68], [3.81, 14.78, 41.04], [1.99, 12.08, 41.05], [3.69, 0.42, 41.09], [2.1, 13.97, 41.09], [4.77, 12.05, 39.44], [1.03, 14.8, 39.44], [4.69, 14.24, 39.44], [1.12, 0.72, 39.44], [3.82, 14.77, 37.79], [1.98, 12.09, 37.79], [3.67, 0.4, 37.79], [2.11, 13.98, 37.79], [4.77, 12.05, 36.15], [1.03, 14.8, 36.15], [4.69, 14.24, 36.15], [1.12, 0.72, 36.15], [3.82, 14.77, 34.51], [1.98, 12.09, 34.51], [3.67, 0.4, 34.51], [2.11, 13.98, 34.51], [4.77, 12.05, 32.87], [1.03, 14.8, 32.87], [4.69, 14.24, 32.87], [1.12, 0.72, 32.87], [3.82, 14.77, 31.22], [1.98, 12.09, 31.22], [3.67, 0.4, 31.22], [2.11, 13.98, 31.23], [4.78, 12.07, 29.63], [1.02, 14.77, 29.58], [4.66, 14.25, 29.6], [1.11, 0.7, 29.62], [3.78, 14.74, 27.93], [2.02, 12.05, 27.91], [3.65, 0.38, 27.85], [2.06, 13.96, 27.86], [5.06, 12.03, 26.56], [0.79, 14.99, 26.44], [4.68, 14.06, 26.44], [1.01, 0.77, 26.44]], "largest_force_eV_per_A": 0.056}, "notes_on_the_results": {"warnings": ["The joined cell has rearranged, moving an atom of Te in K₂Te by 1.2 Å, and another search could end elsewhere."]}, "run_times": ["structure search with the learned potential PET-MAD and D3 (186 atoms): 352 s on 16 vCPUs (AMD EPYC).", "r²SCAN+rVV10 potentials and edges of a bulk crystal in our DFT code, 2 runs (3 to 8 atoms): 5 to 7 s each on 16 vCPUs (AMD EPYC).", "HSE06 band edges of a bulk crystal in our DFT code, 2 runs (3 to 8 atoms): 6 to 9 s each on 16 vCPUs (AMD EPYC).", "r²SCAN+rVV10 relaxation of a slab in our DFT code, 5 runs (42 to 186 atoms): 28 to 744 s each on 16 vCPUs (AMD EPYC, Intel Xeon).", "r²SCAN+rVV10 single point of a slab in our DFT code, 5 runs (42 to 186 atoms): 32 to 287 s each on 16 vCPUs (AMD EPYC, Intel Xeon)."]}